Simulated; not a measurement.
{"material": "amorphous As₃₆Ge₁₆Se₃₇.₄Te₁₀.₆", "family": "chalcogenide glasses", "design": {"Ge": 16, "As": 36, "Sb": 0, "Si": 0, "Ga": 0, "chalcogens": {"Se": 78, "Te": 22}}, "nominal_atomic_percent": {"As": 36, "Ge": 16, "Se": 37.44, "Te": 10.56}, "method": "One small cell of this glass, which a learned potential quenched from the melt. r²SCAN-D3 in the DFT code relaxed the atoms without spin, in a cell whose volume the potential had set, and HSE06 was run on the result. A gap lies between a cell's highest filled and lowest empty levels at Γ. The gap without tail states leaves about four orbitals per hundred atoms out of each band. The formation energy is from the elements' crystals, with no correction. The quench is many orders of magnitude faster than any real melt's, and the glass has no hydrogen or pores, so a deposited film may be denser or lighter. This composition may crystallise or unmix when it is really melted. In tests r²SCAN-D3 lowered the potential's resting cells by 20 to 75 meV/atom, so the potential's structures are approximate.", "check_against_measurements": "None of these values has been checked against measurements.", "atoms_in_the_cell": {"As": 28, "Ge": 13, "Se": 30, "Te": 8}, "shows_crystalline_order": false, "formation_energy_ev_per_atom": -0.039, "r2scan_gap_ev": 1.065, "r2scan_gap_without_tail_states_ev": 1.496, "hse06_gap_ev": 1.491, "hse06_gap_without_tail_states_ev": 1.94, "relaxation": {"converged": true, "steps": 23, "energy_change_ev": -2.099, "largest_force_left_ev_per_angstrom": 0.041}, "structure_from_the_learned_potential": {"cubic_cell_side_angstrom": 13.393, "positions_angstrom": {"As": [[3.426, 1.891, 13.335], [12.103, 13.309, 0.003], [7.11, 9.016, 4.172], [10.667, 5.812, 11.032], [1.852, 4.508, 4.142], [3.559, 11.526, 6.817], [1.947, 12.51, 12.047], [1.346, 2.918, 7.853], [7.048, 3.146, 1.076], [1.021, 9.862, 9.383], [12.744, 7.174, 11.491], [10.043, 12.188, 8.505], [7.683, 7.239, 12.243], [6.977, 12.493, 6.508], [2.662, 6.568, 7.075], [3.958, 11.045, 12.537], [11.847, 8.712, 1.332], [13.316, 13.318, 7.336], [11.755, 11.444, 6.816], [0.176, 6.207, 7.148], [1.076, 5.404, 11.217], [1.21, 2.95, 0.535], [4.589, 3.454, 1.556], [5.095, 13.047, 8.077], [7.968, 6.94, 5.347], [0.117, 4.006, 5.945], [13.174, 6.782, 0.537], [3.422, 11.979, 2.855]], "Ge": [[5.694, 11.428, 9.84], [7.306, 5.563, 8.641], [9.456, 12.251, 3.741], [7.918, 0.814, 3.592], [0.205, 4.706, 9.082], [8.771, 11.749, 12.499], [8.194, 9.06, 1.937], [8.725, 8.818, 10.638], [1.698, 11.984, 8.344], [1.511, 9.409, 2.332], [3.366, 4.168, 7.227], [5.358, 4.544, 11.835], [11.967, 1.143, 2.152]], "Se": [[6.041, 0.76, 5.024], [10.031, 0.49, 12.372], [7.519, 10.115, 9.021], [11.373, 4.035, 9.568], [3.654, 3.002, 11.197], [3.521, 9.681, 3.563], [11.64, 13.146, 4.05], [0.881, 1.714, 2.574], [9.856, 7.234, 9.209], [2.647, 6.714, 10.15], [1.922, 7.888, 0.562], [6.948, 0.77, 1.401], [13.228, 1.793, 12.31], [6.585, 8.941, 0.15], [3.712, 3.307, 5.038], [0.366, 10.734, 11.538], [4.031, 9.838, 10.44], [12.264, 9.597, 8.272], [12.903, 8.86, 3.48], [4.525, 5.531, 0.414], [2.555, 0.136, 9.927], [2.65, 6.734, 4.643], [8.811, 0.48, 7.306], [1.342, 11.672, 1.636], [5.736, 12.595, 11.917], [5.915, 6.614, 10.621], [10.405, 10.061, 11.702], [7.305, 3.234, 12.07], [6.225, 7.053, 6.989], [9.519, 11.11, 1.595]], "Te": [[5.555, 3.417, 8.366], [9.187, 10.142, 5.294], [9.229, 3.134, 4.309], [11.929, 0.313, 9.515], [7.011, 4.898, 3.969], [9.83, 7.046, 1.763], [2.383, 13.062, 5.055], [10.579, 3.318, 1.871]]}}, "structure_relaxed_by_dft": {"cubic_cell_side_angstrom": 13.393, "positions_angstrom": {"As": [[3.316, 1.787, 0.239], [12.32, 0.251, 13.004], [7.1, 8.811, 4.307], [10.687, 5.929, 11.139], [1.963, 4.761, 4.348], [3.591, 11.364, 6.729], [1.896, 12.32, 11.904], [1.306, 2.981, 7.885], [7.114, 3.229, 0.946], [0.837, 9.778, 9.161], [12.81, 7.219, 11.5], [10.147, 12.747, 8.748], [7.722, 7.27, 12.248], [7.067, 12.592, 6.645], [2.714, 6.77, 7.491], [3.739, 10.663, 12.322], [11.823, 8.856, 1.433], [13.29, 13.314, 7.056], [11.459, 11.678, 6.875], [0.285, 6.4, 7.415], [1.05, 5.331, 11.346], [1.334, 3.118, 0.995], [4.691, 3.503, 1.47], [5.027, 13.0, 8.012], [8.234, 6.764, 5.324], [0.175, 4.29, 6.11], [12.997, 6.834, 0.558], [3.475, 11.888, 2.716]], "Ge": [[5.59, 11.332, 9.742], [7.71, 5.533, 8.788], [9.339, 11.997, 3.549], [7.966, 0.689, 3.588], [0.13, 4.702, 9.19], [8.897, 12.4, 11.117], [7.977, 8.908, 2.0], [8.682, 8.965, 10.687], [1.612, 11.89, 8.167], [1.538, 9.235, 2.43], [3.329, 4.358, 7.548], [5.161, 4.27, 11.39], [12.018, 0.972, 1.969]], "Se": [[6.069, 0.626, 4.98], [10.135, 0.827, 12.207], [7.561, 10.192, 8.941], [11.247, 4.099, 9.705], [3.408, 2.55, 11.423], [3.645, 9.576, 3.461], [11.576, 12.807, 3.728], [0.768, 1.618, 2.816], [9.901, 7.396, 9.321], [2.851, 6.45, 10.394], [1.874, 7.673, 0.697], [7.231, 0.84, 1.349], [13.044, 2.563, 12.728], [6.316, 8.573, 0.314], [3.771, 3.55, 5.322], [0.265, 10.661, 11.351], [3.946, 9.657, 10.14], [12.185, 9.673, 7.889], [12.936, 8.676, 3.595], [4.508, 5.374, 0.112], [2.433, 13.355, 9.83], [2.638, 6.935, 4.966], [8.626, 0.841, 7.588], [1.346, 11.496, 1.643], [5.663, 12.144, 11.966], [6.16, 6.6, 10.549], [10.173, 10.423, 11.77], [7.232, 3.105, 11.955], [6.687, 7.046, 7.082], [8.697, 11.127, 1.452]], "Te": [[5.498, 3.542, 8.713], [9.28, 9.992, 5.217], [9.507, 2.88, 4.253], [12.203, 0.838, 9.292], [7.203, 4.442, 4.373], [9.893, 7.154, 1.747], [2.581, 13.001, 4.972], [10.701, 3.248, 1.732]]}}, "run_times": ["a learned potential's quench at 0.5 K/ps in LAMMPS, 4 melts to a run, 4 runs (399 to 401 atoms): 7,173 to 7,351 s each on 4 vCPUs (AMD EPYC).", "a learned potential's quench of 6 small cells in LAMMPS (78 atoms): 299 s on 4 vCPUs (AMD EPYC).", "r²SCAN-D3 relaxation, 6 runs (78 to 83 atoms): 149 to 343 s each on 16 vCPUs (AMD EPYC).", "r²SCAN-D3 single point, 6 runs (78 to 83 atoms): 12 to 21 s each on 16 vCPUs (AMD EPYC).", "HSE06 single point, 6 runs (78 to 83 atoms): 41 to 81 s each on 16 vCPUs (AMD EPYC, Intel Xeon)."]}